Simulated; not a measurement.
{"formula": "Sr6ZnOs2O12", "space_group": "C2/m", "property": "magnetic ground state among collinear orders", "method": {"name": "r²SCAN", "program": "dft", "known_error": "On insulators without a U in our tests, it told rightly whether a magnet has a net moment or is an antiferromagnet in 124 of 135, missed measured ordered moments by 0.4 μB on average, and gave an order to 9 of 22 that really have none. Its competing phases and elements may have used any of our builds. Put on one zero, their energies agreed within 0.13 meV per atom in nine of ten, but about one magnetic run in fifty ended in another state."}, "notes": ["The moments are spins alone, and a site's is that within a sphere whose radius is about 0.4 of its atom's shortest bond. That holds only a third to three quarters of a 4d or 5d ion's spin.", "A label such as O3 counts that element's sites, in the structure's order.", "The values with spin–orbit coupling rest on a further run, with no atom moved and the spins started along c. All the others leave it out.", "With spin–orbit coupling a gap in r²SCAN is usually too narrow, so it needn't be nearer the real one than the gap without.", "The magnetic orders were compared without spin–orbit coupling, which is strong on Os, and can change which is lowest."], "caution": "Some of these results are doubtful; see the notes after them.", "structure": {"cell": {"a": 16.715, "b": 5.576, "c": 6.885, "beta": 113.84}, "sites": [["Sr", "4i", 0.1103, 0, 0.7086], ["Sr", "4i", 0.2057, 0, 0.293], ["Sr", "4i", 0.4519, 0, 0.7138], ["Zn", "2a", 0, 0, 0], ["Os", "4i", 0.3319, 0, 0.0008], ["O", "4e", 0.25, 0.25, 0], ["O", "4i", 0.0558, 0, 0.3313], ["O", "4i", 0.2798, 0, 0.682], ["O", "4i", 0.3858, 0, 0.3174], ["O", "8j", 0.0873, 0.2607, 0.0011]], "relaxed_in": "r²SCAN", "starting_structure": "a guess, made by putting other elements into another crystal's structure, and relaxing or resizing it with learned potentials"}, "values": {"magnetic_order": "antiferromagnetic", "kind_of_order_is_decided_in_this_method": true, "net_moment_μB_per_formula_unit": 0.0, "site_moments_μB": {"Os": [1.16, -1.16], "O3": [0.08, -0.08], "O4": [0.1, -0.1], "O5": [0.14, -0.14]}, "with_spin_orbit": {"sizes_of_spin_moments_μB": {"Os": 1.12}}, "without_it_on_the_same_k_points": {"sizes_of_spin_moments_μB": {"Os": 1.16}}, "list_of_orders": [{"order": "the ground state's order (spins opposed in all of the Os–Os pairs at 3.80 Å, all at 5.68 Å, none at 6.93 Å and all at 6.94 Å)", "energy_meV_per_magnetic_atom": -336}, {"order": "spins opposed in all of the Os–Os pairs at 3.80 Å, none at 5.68 Å, none at 6.93 Å and all at 6.94 Å", "energy_meV_per_magnetic_atom": -331}, {"order": "spins opposed in all of the Os–Os pairs at 3.80 Å, all at 5.68 Å, all at 6.93 Å and none at 6.94 Å", "energy_meV_per_magnetic_atom": -329}, {"order": "spins opposed in all of the Os–Os pairs at 3.80 Å, none at 5.68 Å, all at 6.93 Å and none at 6.94 Å", "energy_meV_per_magnetic_atom": -326}, {"order": "no moments", "energy_meV_per_magnetic_atom": 0}]}, "ground_state": {"method": "r²SCAN", "program": "dft", "energy_above_hull_meV_per_atom": 0}, "notes_on_the_results": {"notes": ["By their coarse meshes of k-points, the list's energies can be several meV off.", "Spins are opposed in all of the Os–Os pairs at 3.90 Å and in none at 5.58 Å. The spins form alternating (100) layers, 2.5 to 5.1 Å apart. The pairs that O bridges at over 140° are Os–O–Os at 3.90 Å (180°), all opposed.", "This is the lowest state found from 16 collinear starts. The list's distances and energies, per Os, are from rougher runs with fewer k-points, on the structure to which parallel spins first relaxed. With the two compared states relaxed and with the full k-points, this state lies 214 meV per Os below parallel spins. The list leaves out further states, from −157 up.", "Parallel spins gain 195 meV per Os over the state without moments, to which they first led, when they are relaxed from the opposed order's symmetrised structure, with the net moment held at 6 μB in the primitive cell. That shifts atoms by up to 0.09 Å, and the gain includes any tilts or other moves that come with it. The comparison of the orders is with that state.", "Without a U, the gap in r²SCAN of a compound with moments on an open d shell can be several times too narrow."]}}